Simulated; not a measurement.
{"formula": "Ra(OH)Br·2H2O", "space_group": "P4/nmm", "property": "orbital make-up of the electronic states", "method": {"name": "r²SCAN+rVV10, with Löwdin's projections of the states", "program": "our DFT code", "known_error": "In our tests on 61 crystals, our DFT code and VASP agreed within 0.05 eV on a centre and 1 point on a share nine times in ten, but another choice of orbitals often changes a share by 10 to 60% of itself, and typically moves a centre by 0.1 eV, or by 0.3 for an early metal's d and 0.7 for a metal's p."}, "notes": ["Our DFT code projects the states on free atoms' orbitals, made orthogonal by Löwdin's method, and our own script averages over energy, so counts and shares are approximate.", "A shell's centre is the mean energy of the middle 80% of its filled states, over all its element's atoms, and its marks are the means around their 10% and 90% points. Its count includes its share of the bonds, so a formally empty shell has one too.", "What a shell has below the lowest energy that is counted, as in the 2s bands of N, O and F, is left out, so its count can be short.", "Energies are from the valence-band top, and states are counted down to −12 eV. A shell may have gaps between its marks, so its centre is a mean and needn't be a level. Weight in a distant band can pull a mark far out, and the centre too.", "The shares of the highest filled and the lowest empty state are means over any states that are degenerate with them. Those within 0.3 eV can differ, since a flatter band nearby can outweigh that state.", "The empty d shell of Ra is projected on for the shares, and not for the counts.", "The d shell of Ra is wide enough to take in part of the neighbours' states, so its weight in the filled states can be too high.", "These states are calculated without spin–orbit coupling, which would split Br 4p.", "The remaining notes are on the crystal's structure and ground state.", "Nearly all the compounds of Ra from which the hull is built are copies of like elements' compounds, so a missing competing phase is likelier than usual.", "The gap in r²SCAN+rVV10 is typically 20 to 30% too narrow, by our tests."], "caution": "Some of these results are doubtful; see the notes after them.", "values": {"filled_shells": {"O 2p": {"electrons_per_atom": 5.1, "centre_eV": -2.66, "lower_mark_eV": -7.0, "upper_mark_eV": -0.3}, "H 1s": {"electrons_per_atom": 0.4, "centre_eV": -5.97, "lower_mark_eV": -7.4, "upper_mark_eV": -3.3}, "Br 4p": {"electrons_per_atom": 5.8, "centre_eV": -0.85, "lower_mark_eV": -1.6, "upper_mark_eV": -0.4}}, "shares_within_0.3_eV_of_the_valence_band_top_percent": {"O 2p": 84, "Br 4p": 14, "H 1s": 1, "Ra 6d": 1, "the rest": 1}, "shares_within_0.3_eV_of_the_conduction_band_bottom_percent": {"Ra 6d": 25, "H 1s": 12, "O 2p": 3, "Br 4p": 1, "the rest": 59}, "shares_of_the_highest_filled_state_percent": {"O 2p": 97, "Br 4p": 2, "the rest": 1}, "shares_of_the_lowest_empty_state_percent": {"H 1s": 16, "O 2p": 2, "Ra 6d": 1, "the rest": 81}}, "structure": {"origin_choice": 2, "cell": {"a": 4.634, "c": 11.744}, "sites": [["Ra", "2c", 0.25, 0.25, 0.1955], ["O", "2c", 0.25, 0.25, 0.5611], ["O", "4f", 0.75, 0.25, 0.3369], ["H", "2c", 0.25, 0.25, 0.4792], ["H", "8i", 0.25, 0.5726, 0.6135], ["Br", "2c", 0.25, 0.25, 0.9001]], "relaxed_in": "r²SCAN+rVV10", "starting_structure": "a guess, made by putting other elements into another crystal's structure, with its cell estimated from like compounds, by learned potentials and a fit to DFT's volumes"}, "ground_state": {"method": "r²SCAN+rVV10", "program": "our DFT code", "energy_above_hull_meV_per_atom": 0, "magnetic_order": "none"}, "notes_on_the_results": {"notes": ["The rest of the states lies in shells that aren't named, such as most elements' outer s, or in no orbital, as between the atoms. At the conduction-band bottom it is so large that the named shells are a poor description. Most metals' empty p shells aren't projected on, so their neighbours' counts and shares take in part of that weight."]}, "run_times": {"this_property": ["Our DFT code, r²SCAN+rVV10 single point with density of states, 2 runs (20 atoms, 108 k-points, 720-point k-mesh for the density of states): 9 to 22 s each on 16 vCPUs.", "Of these, the runs added for the analysis of the shells (methods run: r²SCAN+rVV10) used 2.4 vCPU-minutes.", "Of these, the runs added for the analysis of the band edges (methods run: r²SCAN+rVV10) used 5.9 vCPU-minutes.", "A calculation may also rest on runs that weren't added for it."]}}